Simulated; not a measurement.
{"formula": "Cs7TaO6", "space_group": "Ibam", "property": "Bader charges", "method": {"name": "r²SCAN+rVV10, with Bader's analysis of the density", "program": "our DFT code", "known_error": "In our tests on over 100 crystals, our DFT code's and VASP's mean charges of an element differed by 0.01 e in the median, and by about 0.3 e at most, in perchlorates, where our DFT code's match a calculation with all the electrons."}, "notes": ["Sites are numbered by element in the order of the structure's list, and are given only where an element's atoms differ by 0.05 e or more.", "A Bader charge is not an oxidation state: in a salt it's usually smaller, and in an alloy it also counts how the atoms share the space.", "Our own script averages the atoms' charges, and gives any maximum of the density on a bond between two like atoms of a non-metal or metalloid to those atoms.", "The values leave out spin–orbit coupling.", "The remaining notes are on the crystal's structure and ground state.", "The gap in r²SCAN+rVV10 is typically 20 to 30% too narrow, by our tests."], "structure": {"cell": {"a": 7.492, "b": 13.285, "c": 15.281}, "sites": [["Cs", "4a", 0, 0, 0.25], ["Cs", "8j", 0.2387, 0.0272, 0], ["Cs", "16k", 0.1682, 0.2712, 0.1217], ["Ta", "4b", 0.5, 0, 0.25], ["O", "8j", 0.0621, 0.8348, 0], ["O", "16k", 0.1477, 0.4193, 0.3177]], "relaxed_in": "r²SCAN+rVV10", "starting_structure": "a guess, made by putting other elements into another crystal's structure, and relaxing or resizing it with learned potentials"}, "values": {"mean_charges_e": {"Cs": 0.78, "Ta": 2.7, "O": -1.36}, "charges_of_unlike_sites_e": {"Cs1": 0.82, "Cs2": 0.77, "Cs3": 0.77, "O1": -1.44, "O2": -1.31}, "mean_basin_volumes_Å3": {"Cs": 36.1, "Ta": 11.9, "O": 19.3}}, "ground_state": {"method": "r²SCAN+rVV10", "program": "our DFT code", "energy_above_hull_meV_per_atom": 0, "magnetic_order": "none"}, "run_times": {"this_property": ["Our DFT code, r²SCAN+rVV10 single point with Bader charges (28 atoms, 72 k-points): 26 s on 16 vCPUs (Intel Xeon)."]}}